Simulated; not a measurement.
{"reaction": "VOCl3 + NH3 → V(NH2)(OH)Cl3", "what": "Addition in the gas: the H–NH2 bond of NH3 adds across V=O, with NH2 going to V.", "about": "One reaction of two uncharged molecules in the gas. The first is a precursor for atomic layer or chemical vapour deposition, a fragment of one or the product of its earlier exchanges, and the other a co-reactant, etchant, by-product or radical that it may meet. Such reactions run where doses overlap, and are only analogues of those on a surface. The reaction was listed by rule, so the same pair may react faster in another way, and its molecules may never have been made. Each is taken as a monomer, though some, such as BH3 and many of Al's, dimerise. Formulas show which atoms are joined, and no multiple bonds.", "method": {"program": "PySCF 2.15.1, in Gaussian basis sets with density fitting. Elements beyond Kr have scalar-relativistic core potentials, and lighter ones no relativity.", "search": "The learned potential OrbMol-v2 searched each molecule's shapes, conformers and spins. It sought the path from random guesses with the bonds half made, and by drawing the free molecules together, and followed each saddle down on both sides. Isomers of one complex are taken to interconvert freely.", "structures": "The lowest few forms of each molecule and the lowest path's saddles were relaxed in ωB97X-D3(BJ), in def2-TZVP with def2-SVP on C and H. So were that path's intermediates, and the reactants' complex and the deepest one where the potential binds them by over 34 kJ/mol, in one whole spin. That functional also gave the harmonic vibrations (by finite differences), the dipoles, the Mayer bond orders and the Hirshfeld charges, whose free atoms are spherical, spin-restricted Hartree–Fock ones.", "energies": "Single points on those structures in def2-TZVPD, with no counterpoise correction. ωB97M-V is the main method, and each molecule has the spin that is lowest in it. Open shells are unrestricted, and so is a singlet saddle, pair's complex or molecule with a partly filled d shell, where ωB97X-D3(BJ) finds that lower. Those states were tested for stability only in that functional, from which the others start. The d⁰ molecules of Cr, Ru and Os were tested too, unless a doubt says otherwise, but are taken as open shells only where all four functionals prefer that by 8 kJ/mol or more, since exact exchange favours it. Other singlet molecules are restricted and untested. r²SCAN has no exact exchange, and usually puts barriers too low. Spin–orbit coupling is left out, but for the levels of free O, OH and halogen atoms, which are from separate first-order PBE0 runs in our DFT code.", "CCSD(T)": "On restricted Hartree–Fock orbitals with a frozen core, in def2-TZVPP, plus MP2's change on going to def2-QZVPP. It isn't extrapolated to a complete basis. Transition metals' outer s and p shells, and the d shells of Ga to Br and In to I, are correlated in these valence bases with no counterpoise correction, which overbinds their saddles and complexes (by up to 26 kJ/mol, or 39%, in a few tests in MP2).", "thermal_terms": "Ideal gases at 1 bar, of rigid rotors with unscaled harmonic vibrations, each in one conformer. The entropy of modes under about 100 cm⁻¹ is damped by Grimme's formula. All the methods share these terms.", "rates": "Transition-state theory from the free reactants over each saddle, with Eckart's tunnelling. That is in series with their meeting, as hard spheres 5 Å across, and with the products' parting, by detailed balance with such a meeting (or for a single product, with its falling apart at kT/h). They're forward rates, in the limit of high pressure, with any complex in a steady state. An error of 10 kJ/mol changes one eightfold at 300 °C. The shared entropies' error can be tenfold too, and isn't in the spread."}, "known_errors": ["Against measurements on small molecules, ωB97M-V missed three of our five marks. Its reaction enthalpies are off by 7 kJ/mol on average (8%) in 27 cases with no transition metal, which passed, and by 20 (24%) in 14 with one, which missed. Its 16 rates of abstraction are off threefold on average, which passed. Its 12 other rates are off twentyfold, and their changes between like cases by 106%, which missed. The worst are its only two of transition metals: Ti(NMe2)4 with NH3 is ten million times too slow, for no known reason, and Fe(CO)4 with H2, which changes spin, 20,000 times too fast. Its 20 activation energies are off by 7 kJ/mol (42%), which missed. In that order CCSD(T), which lacks that Ti case, is off by 6%, 16%, elevenfold, eightfold and 21%. Four more cases have no calculated rate. Nearly all the rates are of silanes and germanes, and none is of Mo, W, Ru, Rh or Ir, nor of an exchange between centres, a silylation, an addition to an oxo or a transfer of O.", "In 47 random cases with a rate, most of them small, a separate search from other random starts gave one over ten times higher in 1 (2%), by 300,000 times, and over ten times lower in 2.", "DFT refines only the potential's lowest saddle for a stage, unless that fails. "], "molecules": {"VOCl3": {"spin": "singlet", "charges_e": ["V +0.45"], "dipole_D": 0.34, "symmetry_number": 3}, "NH3": {"spin": "singlet", "reacting_bonds": ["H–N 1.01 Å, order 1.00"], "dipole_D": 1.7, "symmetry_number": 3}, "V(NH2)(OH)Cl3": {"spin": "singlet", "reacting_bonds": ["V–N 1.78 Å, order 1.43", "H–O 0.97 Å, order 0.91"], "charges_e": ["V +0.44"], "dipole_D": 4.26, "symmetry_number": 1}}, "the_parted_bond_in_the_product": "H–N 3.20 Å, order 0.00", "reaction_enthalpy_at_298_K_kJ_mol": {"ωB97M-V": 97.5, "PW6B95-D3(BJ)": 88.4, "PBE0-D3(BJ)": 86.2, "r²SCAN-D4": 78.4, "CCSD(T)": 103.0, "range": "24.6 kJ/mol, 27% of their mean size", "signs": "agree"}, "of_which_zero_point_kJ_mol": 4.6, "reaction_entropy_at_298_K_J_mol_K": -137.6, "ωB97M-V_reaction_free_energy_at_1_bar_kJ_mol": {"100 °C": 149.0, "200 °C": 162.6, "300 °C": 175.9, "400 °C": 188.9}, "paths": [{"whole_spin": "singlet", "tries": 192, "path": "The lowest found. A lower one may exist.", "stages": [{"saddle_between": "the reactants' complex and the product, by descents in DFT", "imaginary_mode_cm-1": "1183i", "enthalpy_over_the_free_reactants_at_298_K_kJ_mol": {"ωB97M-V": 172.9, "PW6B95-D3(BJ)": 163.7, "PBE0-D3(BJ)": 156.3, "r²SCAN-D4": 147.5, "CCSD(T)": 177.4, "range": "29.9 kJ/mol, 18% of their mean size", "signs": "agree"}, "of_which_zero_point_kJ_mol": -2.6, "entropy_at_298_K_J_mol_K": -151.2, "parting": ["H–N 1.57 Å, order 0.19"], "forming": ["V–N 2.03 Å, order 0.91", "H–O 1.08 Å, order 0.64"], "other_bonds_between_the_two": ["V–H 1.91 Å, order 0.14"], "charge_on_the_first_reactants_atoms_e": -0.08, "structure_Å": "V 0.00 0.00 0.00; Cl 1.42 -1.62 0.19; Cl 0.81 0.65 -1.91; Cl -1.69 -1.27 0.51; O 0.36 1.07 1.22; N -1.43 1.39 -0.38; H -1.34 1.87 -1.26; H -2.38 1.07 -0.25; H -0.46 1.66 0.83"}], "lowest_complexes_found": [{"what": "the reactants' complex", "enthalpy_over_the_free_reactants_at_298_K_kJ_mol": {"ωB97M-V": -57.8, "PW6B95-D3(BJ)": -55.3, "PBE0-D3(BJ)": -58.6, "r²SCAN-D4": -57.3, "range": "3.3 kJ/mol, 6% of their mean size", "signs": "agree"}, "entropy_at_298_K_J_mol_K": -142.9, "parting": ["H–N 1.02 Å, order 0.96"], "forming": ["V–N 2.19 Å, order 0.52", "H–O 2.94 Å, order 0.00"], "charge_on_the_first_reactants_atoms_e": -0.29}]}], "rates": {"°C": [100, 200, 300, 400], "log10_rate_constant_cm3_per_molecule_and_s": {"ωB97M-V": [-38.1, -33.0, -29.6, -27.1], "PW6B95-D3(BJ)": [-36.8, -32.0, -28.7, -26.4], "PBE0-D3(BJ)": [-35.8, -31.2, -28.1, -25.9], "r²SCAN-D4": [-34.5, -30.2, -27.3, -25.2], "CCSD(T)": [-38.7, -33.5, -30.0, -27.5], "range": [4.2, 3.3, 2.7, 2.3]}, "ωB97M-V_log10_chance_per_collision": [-28.8, -23.8, -20.4, -18.0], "ωB97M-V_limited_at_300_°C_by": "a saddle", "ωB97M-V_tunnelling_factor_at_the_highest_saddle": [2.8, 1.8, 1.5, 1.3]}, "doubts": ["A single product has to lose its energy in collisions, so at a reactor's low pressure the rate can be far lower, or the product may fall apart in another way."], "run_times": ["search over shapes, conformers and spins, with the learned potential OrbMol-v2, 3 runs (4 to 9 atoms): 12 to 49 s each on 4 vCPUs (AMD EPYC, Intel Xeon).", "ωB97X-D3(BJ) relaxations and vibrations, and single points in four functionals, in PySCF, 2 runs (5 to 9 atoms): 162 to 693 s each on 8 vCPUs (AMD EPYC).", "ωB97X-D3(BJ) relaxations and vibrations, and single points in four functionals, in PySCF (4 atoms): 16 s on 4 vCPUs (AMD EPYC).", "search for a reaction's path, with the learned potential OrbMol-v2, 2 runs (9 atoms): 237 to 293 s each on 16 vCPUs (AMD EPYC).", "ωB97X-D3(BJ) saddle search and vibrations, and single points in four functionals, in PySCF (9 atoms): 1,024 s on 8 vCPUs (AMD EPYC).", "ωB97X-D3(BJ) relaxation of a complex, its vibrations, and single points in four functionals, in PySCF (9 atoms): 401 s on 8 vCPUs (AMD EPYC).", "CCSD(T) in a triple-zeta basis, and MP2 in that and a quadruple-zeta one, in PySCF, 2 runs (9 atoms): 1,320 to 1,373 s each on 16 vCPUs (AMD EPYC).", "CCSD(T) in a triple-zeta basis, and MP2 in that and a quadruple-zeta one, in PySCF (5 atoms): 396 s on 8 vCPUs (AMD EPYC).", "CCSD(T) in a triple-zeta basis, and MP2 in that and a quadruple-zeta one, in PySCF (4 atoms): 8 s on 4 vCPUs (AMD EPYC)."]}